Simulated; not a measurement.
{"series": "Wet etching by H₃O⁺ (hydrolysis), with 3 further water molecules: MO₂(OH)–NHMO₂OH", "what_changes": "the element M", "about": "These values are gathered from the members' own records, and the series may have further members that aren't given here. A pair of members is compared in the methods that have both. The methods disagree on it if two put it in opposite orders, each by more than any stated margin, and it's otherwise too close to tell if one is within that margin. Signs are counted likewise. A percentage is null where the mean size is within the margin. Agreement between methods doesn't show that they're right.", "quantities": [{"quantity": "the free-energy barrier at 25 °C, in kJ/mol, as the largest rise from the separate reactants, their complex or an intermediate", "methods_and_checks": ["Each cluster is a free molecule, whose name gives the bond that breaks after a dash, or as atoms 1 and 2 of its SMILES, and one step's rate isn't a film's etch rate. The functionals' values are def2-TZVPD single points by PySCF 2.15.1, in SMD water unless another continuum is named, on B3LYP-D4's structures, which a learned potential proposed, and with B3LYP-D4's vibrations. Any CCSD(T) is Psi4 1.11's DLPNO, with MP2's correction to the basis limit and ωB97M-V's solvation. The separate reactants are the cluster alone, and the etchant with its waters, each at 1 mol/L but for water, which is pure. Every method's barrier is along the path whose top is the lowest found by ωB97M-V, though it may start from a minimum beside that path, and every method's highest free energy is on that same path, which needn't be the lowest by the other methods. These calculations missed their check against measurements. ωB97M-V's barriers are 13 kJ/mol (17%) off on average for molecules in water, and order 49 of 53 clearly different pairs rightly, but its differences are about as far off as the measured ones are large. Against films' etch rates it's 27 kJ/mol (30%) off for Si, Ge and their compounds, and 44 (54%) too low for metals' oxides. It orders only 24 of 35 clear pairs of films rightly, and wrongly makes nitride faster than silica in dilute HF, and Ge slower than Si in H₂O₂.", "A metal starts with at most four neighbours here, fewer than it has in many solids, and so may react far more easily than its film. Its levels include its uptake of water, which is taken to be fast, so they aren't like for like with a nonmetal's. It can take up only the case's own few waters, which it shares with any second metal, so it may still have too few.", "Water's own path also runs in such a bath, so a barrier above water's doesn't mean that this etchant slows the step."], "members": [{"member": "MoO₂(OH)–NHMoO₂OH", "note": "Hydrolysis.", "ωB97M-V": 34.6, "PBE0-D3(BJ)": 38.4, "r²SCAN-D4": 30.4, "LC-ωPBE-D3(BJ)": 36.1, "ωB97M-V in C-PCM": 37.3}, {"member": "WO₂(OH)–NHWO₂OH", "note": "Hydrolysis.", "ωB97M-V": 43.1, "PBE0-D3(BJ)": 37.4, "r²SCAN-D4": 36.5, "LC-ωPBE-D3(BJ)": 45.2, "ωB97M-V in C-PCM": 53.0}], "agreement": {"margin": 4.0, "all methods": {"on_each_member's_sign": {"agree": 2, "disagree": 0}, "on_each_pair's_order": {"agree": 0, "disagree": 0, "too_close_to_tell": 1}}, "PBE0-D3(BJ) against ωB97M-V": {"on_each_member's_sign": {"agree": 2, "disagree": 0}, "on_each_pair's_order": {"agree": 0, "disagree": 0, "too_close_to_tell": 1}, "mean_difference": -0.95, "mean_absolute_difference_as_percent_of_the_mean_size": 12.2, "mean_absolute_difference_in_changes_between_members_as_percent_of_their_mean_size": 111.8}, "r²SCAN-D4 against ωB97M-V": {"on_each_member's_sign": {"agree": 2, "disagree": 0}, "on_each_pair's_order": {"agree": 1, "disagree": 0}, "mean_difference": -5.4, "mean_absolute_difference_as_percent_of_the_mean_size": 13.9, "mean_absolute_difference_in_changes_between_members_as_percent_of_their_mean_size": 28.2}, "LC-ωPBE-D3(BJ) against ωB97M-V": {"on_each_member's_sign": {"agree": 2, "disagree": 0}, "on_each_pair's_order": {"agree": 1, "disagree": 0}, "mean_difference": 1.8, "mean_absolute_difference_as_percent_of_the_mean_size": 4.6, "mean_absolute_difference_in_changes_between_members_as_percent_of_their_mean_size": 7.1}, "ωB97M-V in C-PCM against ωB97M-V": {"on_each_member's_sign": {"agree": 2, "disagree": 0}, "on_each_pair's_order": {"agree": 1, "disagree": 0}, "mean_difference": 6.3, "mean_absolute_difference_as_percent_of_the_mean_size": 16.2, "mean_absolute_difference_in_changes_between_members_as_percent_of_their_mean_size": 84.7}}}, {"quantity": "the path's highest free energy above the separate reactants at 25 °C, in kJ/mol", "methods_and_checks": ["Each cluster is a free molecule, whose name gives the bond that breaks after a dash, or as atoms 1 and 2 of its SMILES, and one step's rate isn't a film's etch rate. The functionals' values are def2-TZVPD single points by PySCF 2.15.1, in SMD water unless another continuum is named, on B3LYP-D4's structures, which a learned potential proposed, and with B3LYP-D4's vibrations. Any CCSD(T) is Psi4 1.11's DLPNO, with MP2's correction to the basis limit and ωB97M-V's solvation. The separate reactants are the cluster alone, and the etchant with its waters, each at 1 mol/L but for water, which is pure. Every method's barrier is along the path whose top is the lowest found by ωB97M-V, though it may start from a minimum beside that path, and every method's highest free energy is on that same path, which needn't be the lowest by the other methods. These calculations missed their check against measurements. ωB97M-V's barriers are 13 kJ/mol (17%) off on average for molecules in water, and order 49 of 53 clearly different pairs rightly, but its differences are about as far off as the measured ones are large. Against films' etch rates it's 27 kJ/mol (30%) off for Si, Ge and their compounds, and 44 (54%) too low for metals' oxides. It orders only 24 of 35 clear pairs of films rightly, and wrongly makes nitride faster than silica in dilute HF, and Ge slower than Si in H₂O₂.", "A metal starts with at most four neighbours here, fewer than it has in many solids, and so may react far more easily than its film. Its levels include its uptake of water, which is taken to be fast, so they aren't like for like with a nonmetal's. It can take up only the case's own few waters, which it shares with any second metal, so it may still have too few.", "Water's own path also runs in such a bath, so a barrier above water's doesn't mean that this etchant slows the step."], "members": [{"member": "MoO₂(OH)–NHMoO₂OH", "ωB97M-V": 17.4, "PBE0-D3(BJ)": 38.4, "r²SCAN-D4": 24.3, "LC-ωPBE-D3(BJ)": 19.8, "ωB97M-V in C-PCM": -1.3}, {"member": "WO₂(OH)–NHWO₂OH", "ωB97M-V": -5.6, "PBE0-D3(BJ)": 16.4, "r²SCAN-D4": -3.1, "LC-ωPBE-D3(BJ)": -5.8, "ωB97M-V in C-PCM": -24.6}], "agreement": {"margin": 4.0, "all methods": {"on_each_member's_sign": {"agree": 0, "disagree": 1, "too_close_to_tell": 1}, "on_each_pair's_order": {"agree": 1, "disagree": 0}}, "PBE0-D3(BJ) against ωB97M-V": {"on_each_member's_sign": {"agree": 1, "disagree": 1}, "on_each_pair's_order": {"agree": 1, "disagree": 0}, "mean_difference": 21.5, "mean_absolute_difference_as_percent_of_the_mean_size": 187.0, "mean_absolute_difference_in_changes_between_members_as_percent_of_their_mean_size": 4.3}, "r²SCAN-D4 against ωB97M-V": {"on_each_member's_sign": {"agree": 1, "disagree": 0, "too_close_to_tell": 1}, "on_each_pair's_order": {"agree": 1, "disagree": 0}, "mean_difference": 4.7, "mean_absolute_difference_as_percent_of_the_mean_size": 40.9, "mean_absolute_difference_in_changes_between_members_as_percent_of_their_mean_size": 19.1}, "LC-ωPBE-D3(BJ) against ωB97M-V": {"on_each_member's_sign": {"agree": 2, "disagree": 0}, "on_each_pair's_order": {"agree": 1, "disagree": 0}, "mean_difference": 1.1, "mean_absolute_difference_as_percent_of_the_mean_size": 11.3, "mean_absolute_difference_in_changes_between_members_as_percent_of_their_mean_size": 11.3}, "ωB97M-V in C-PCM against ωB97M-V": {"on_each_member's_sign": {"agree": 1, "disagree": 0, "too_close_to_tell": 1}, "on_each_pair's_order": {"agree": 1, "disagree": 0}, "mean_difference": -18.9, "mean_absolute_difference_as_percent_of_the_mean_size": 163.9, "mean_absolute_difference_in_changes_between_members_as_percent_of_their_mean_size": 1.3}}}]}